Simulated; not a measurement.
{"formula": "Cm(SO4)(OH)", "space_group": "P2_1/c", "property": "magnetic ground state among collinear orders", "method": {"name": "r²SCAN", "program": "dft", "known_error": "On compounds of Ce, Yb and the actinides in our tests, it told rightly whether a magnet has a net moment or is an antiferromagnet in 29 of 41, and gave moments to 30 of 43 that have no magnetic order."}, "notes": ["The moments are spins alone, and a site's is that within a sphere whose radius is about 0.4 of its atom's shortest bond.", "The values with spin–orbit coupling rest on a further run, with no atom moved and the spins started along c. All the others leave it out.", "Nearly all the compounds of Cm from which the hull is built are copies of like elements' compounds, so a missing competing phase is likelier than usual.", "The gap in r²SCAN is typically 20 to 30% too narrow, by our tests.", "With spin–orbit coupling a gap in r²SCAN is usually too narrow, so it needn't be nearer the real one than the gap without."], "caution": "Some of these results are doubtful; see the notes after them.", "values": {"magnetic_order": "antiferromagnetic", "kind_of_order_is_decided_in_this_method": true, "net_moment_μB_per_formula_unit": 0.0, "site_moments_μB": {"Cm": [6.47, -6.47]}, "with_spin_orbit": {"sizes_of_spin_moments_μB": {"Cm": 6.3}}, "without_it_on_the_same_k_points": {"sizes_of_spin_moments_μB": {"Cm": 6.47}}, "list_of_orders": [{"order": "the ground state's order (spins opposed in all of the Cm–Cm pairs at 3.64 Å, all at 3.92 Å, all at 4.26 Å and all at 5.82 Å)", "energy_meV_per_magnetic_atom": -5.0}, {"order": "spins opposed in all of the Cm–Cm pairs at 3.64 Å, all at 3.92 Å, all at 4.26 Å and none at 5.82 Å", "energy_meV_per_magnetic_atom": -5.0}, {"order": "spins opposed in all of the Cm–Cm pairs at 3.64 Å, all at 3.92 Å, none at 4.26 Å and half at 5.82 Å", "energy_meV_per_magnetic_atom": -4.8}, {"order": "spins opposed in all of the Cm–Cm pairs at 3.64 Å, none at 3.92 Å, all at 4.26 Å and half at 5.82 Å", "energy_meV_per_magnetic_atom": -3.4}, {"order": "parallel spins", "energy_meV_per_magnetic_atom": 0}]}, "structure": {"cell": {"a": 4.467, "b": 12.422, "c": 7.035, "beta": 111.15}, "sites": [["Cm", "4e", 0.1636, 0.0634, 0.3015], ["H", "4e", 0.21, 0.6545, 0.9757], ["S", "4e", 0.4073, 0.1463, 0.8886], ["O", "4e", 0.1987, 0.0686, 0.9497], ["O", "4e", 0.2347, 0.5847, 0.0418], ["O", "4e", 0.2288, 0.2531, 0.3218], ["O", "4e", 0.2989, 0.6661, 0.4366], ["O", "4e", 0.4751, 0.0976, 0.7169]], "relaxed_in": "r²SCAN", "starting_structure": "a guess, made by putting other elements into another crystal's structure, with its cell estimated from like compounds, by learned potentials and a fit to DFT's volumes"}, "ground_state": {"method": "r²SCAN", "program": "dft", "energy_above_hull_meV_per_atom": 0}, "notes_on_the_results": {"notes": ["By their coarse meshes of k-points, the list's energies can be several meV off.", "Spins are opposed in all of the Cm–Cm pairs at 3.64 Å and in all at 3.92 Å. The spins form alternating (010) layers, 1.6 to 4.6 Å apart.", "This is the lowest state found from 13 collinear starts. The list's distances and energies, per Cm, are from rougher runs with fewer k-points, on the structure relaxed from parallel spins. With the full k-points, and relaxed only where that promised a gain, this state lies 5.0 meV per Cm below parallel spins. Relaxing this order promised next to no gain, so its structure is the one to which the parallel start relaxed. The list leaves out further states, from −3.2 up."]}}